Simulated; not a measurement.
{"material": "Pm-3m ZrIr₃(100) on F-43m HoNiSb(100)", "family": "metals on semiconductors and insulators", "design": {"substrate": "HoNiSb", "film": "ZrIr3", "fit": 1}, "method": "One abrupt interface between two stoichiometric slabs in vacuum, at 0 K, with the film strained to the substrate. Indices are on the axes of each space group's standard setting. Each crystal was relaxed beforehand in r²SCAN+rVV10 in VASP. The learned potential PET-MAD ranked its faces and endings, and with D3 chose the arrangement, and but for magnetic metals and some other magnets set the film's thinning and inner displacements and each slab's far face, which DFT holds as they are. r²SCAN+rVV10 in our DFT code (PAW, 480 eV, dipole correction) relaxed up to 6 Å on each side of the interface, and the same atoms of each slab alone, for up to three pairs of endings. The values are those of the pair with the highest work of separation less the cost of its two cuts, which is the potential's less what the bare slabs gain in DFT. Band edges are those of the unstrained bulk crystals in HSE06, plus any spin–orbit shift from r²SCAN in VASP, lined up by the atoms' potentials in each slab's middle, and followed to the interface along any field there.", "check_against_measurements": {"summary": "The barriers were compared with published measurements on 249 pairs, whatever face was measured and with a pair's two barriers related by its measured gap, and were 0.45 eV off for electrons and 0.53 for holes (root mean square), with the largest misses on wide gaps. Their differences between two substrates under one metal beat predicting none, though for electrons only narrowly without the gaps of over 5 eV, but those between two metals on one substrate didn't: they were 0.44 eV off against 0.38, though 70% of those measured at 0.2 eV or more had the right sign. The works were compared with those of 62 pairs, mostly from liquid drops on ceramics or glass and then raised by 28% (the median by which the solid metals' calculated surface energies exceed their liquids' measured surface tensions), and were 0.76 J/m² too high on average, most of all on nitrides, SiC and diamond, and their differences were worse than predicting none (1.04 against 0.54 J/m²). The dipole is unchecked. Where two metals' barriers were calculated to differ by 0.65 eV or more, the measured difference was typically a third of that, so a ranking of metals is the calculation's, and may not hold in real contacts. The 25 electron barriers that were calculated at 0.6 eV or less, with 1.5 eV or more for holes, were 0.5 eV too low on average. About a fifth of the library was added after this comparison: most of its magnets, ordered alloys and semimetals, every crystal of over 24 atoms, and those with Pr, Nd or a noble gas. Eleven electron barriers with those metals, seven of them Cr's, were then 0.77 eV off, or 0.43 without Cr on BN, which was 2.2 eV too low. Three more were stopped unfinished.", "properties": {"electron barrier": {"bar": "missed, with an error in a change of substrate of 0.63 eV, against a bar of 0.40 and 1.31 for predicting no change", "least_change_taken_as_resolved": "0.65 eV"}, "hole barrier": {"bar": "missed, with an error in a change of substrate of 0.80 eV, against a bar of 0.40 and 1.71 for predicting no change", "least_change_taken_as_resolved": "0.8 eV"}}, "failed": {"a barrier's change between two metals on one substrate": "an error of 0.44 eV, against a bar of 0.40 and 0.38 for predicting no change", "work of separation": "an error in a change of 1.04 J/m², against a bar of 0.45 and 0.54 for predicting no change"}}, "known_limit": "Against measurements of liquid metals on crystals with a gap, this method's works of separation did worse than predicting no change. They are those of ideal, clean faces, and can be many times the measured ones, above all on diamond, SiC and nitrides. Where our DFT code holds a lanthanide's 4f shell in the core, it uses pslibrary's PAW files with an added f projector. That projector was set by agreement with VASP, so a repeat in VASP isn't wholly independent.", "warnings": ["The 4f electrons of Ho are held in the core, as for a trivalent atom, by pslibrary's PAW files with an added f projector that was set by agreement with VASP.", "Nothing tests how far the two crystals would react in time, or whether this interface could be grown. Other faces, endings or oxygen contents can give very different values."], "caution": "Some of these results are doubtful; see the notes after them.", "substrate": {"formula": "HoNiSb", "space_group": "F-43m", "lattice_lengths_A": [6.273, 6.273, 6.273], "face": "(100)", "cells_in_the_ending": 2, "outer_planes_before_relaxing": "Ni, Ho₂Sb₂ at 1.6 Å", "on_the_relaxed_bare_face": "each element's outermost atom lies at a depth of 0.0 Å for Ni, 1.1 Å for Sb and 1.1 Å for Ho", "hse06_gap_eV": 0.41, "r2scan_rvv10_gap_without_spin_orbit_coupling_eV": 0.39, "spin_orbit_coupling_included": true, "bare_ionisation_energy_eV": 3.88, "bare_electron_affinity_eV": 3.47}, "film": {"formula": "ZrIr3", "space_group": "Pm-3m", "lattice_lengths_A": [3.943, 3.943, 3.943], "face": "(100)", "cells_in_the_ending": 1, "outer_planes_before_relaxing": "Ir₂, ZrIr at 2.0 Å", "on_the_relaxed_bare_face": "each element's outermost atom lies at a depth of 0.0 Å for Ir and 1.9 Å for Zr", "note": "The lattice lengths are the unstrained crystal's, and the bare levels the strained film's.", "bare_work_function_eV": 5.14}, "fit": "5 cells of ZrIr₃(100) on 4 of HoNiSb(100), with [02-1] along [01-1], in 78.7 Å² and 156 atoms; the film is strained by +0.6% and +0.6% in the plane and −0.4% along its normal", "values": {"electron_barrier_eV": 0.33, "hole_barrier_eV": 0.08, "work_of_separation_J_per_m2": 3.69, "shortest_distance_across_A": 2.44, "interface_dipole_eV": 1.33}, "standard_errors": {}, "definitions": {"electron_barrier_eV": "The substrate's conduction edge less the Fermi level.", "hole_barrier_eV": "The Fermi level less the substrate's valence edge.", "work_of_separation_J_per_m2": "The energy to part the interface into two relaxed slabs, with the film still strained.", "shortest_distance_across_A": "The shortest distance between an atom of the substrate and one of the film.", "interface_dipole_eV": "How far joining raises the film's levels against the substrate's, from where a common vacuum level puts them."}, "search": ["the learned potential PET-MAD, with D3's dispersion, relaxed 32 placings of 2 pairs of endings, and has a work of separation of 3.79 J/m² for this one", "HoNiSb(100) is made neutral by a partly filled outer plane, and ends, before relaxing and in 2 cells of its face, in Ni, Ho₂Sb₂ at 1.6 Å", "ZrIr₃ ends, before relaxing and in one cell of its face, in Ir₂, ZrIr at 2.0 Å", "the potential has no spin, and was given Y in place of Ho"], "other_endings": ["in the same DFT with ZrIr₃ ending in ZrIr, Ir₂ at 2.0 Å, which ranks 0.68 J/m² behind: electron barrier 0.23 eV, hole barrier 0.19 eV, dipole +1.04 eV and work of separation 2.98 J/m², with a bare work function of 4.73 eV for ZrIr₃ and Ir–Ni nearest across (its joined cell's furthest atom, of Ni, moved 0.41 Å)"], "bonding": "shortest distance across 2.44 Å (Ir–Ni, the film's atom first); contacts within 1.17 times their covalent radii and 0.7 Å of both atoms' shortest: Ir–Ni 10.2 per nm² at 2.44–2.52 Å, Ir–Ho 10.2 per nm² at 2.72–3.12 Å, Ir–Sb 5.1 per nm² at 2.78–2.84 Å", "structure": {"cell_A": [[0.0, 8.871, 0.0], [-8.871, 0.0, 0.0], [0.0, 0.0, 50.4]], "symbols": "Ni Ho Sb Ho Sb Ni Ni Ho Sb Ho Sb Ni Ni Ho Sb Ho Sb Ni Ni Ho Sb Ho Sb Ni Ni Ho Sb Ho Sb Ni Ni Ho Sb Ho Sb Ni Ni Ho Sb Ho Sb Ni Ni Ho Sb Ho Sb Ni Ni Ho Sb Ho Sb Ni Ni Ho Sb Ho Sb Ni Ni Ho Sb Ho Sb Ni Ni Ho Sb Ho Sb Ni Ni Ho Sb Ho Sb Ni Ni Ho Sb Ho Sb Ni Ni Ho Sb Ho Sb Ni Ni Ho Sb Ho Sb Ni Zr Ir Ir Ir Zr Ir Ir Ir Zr Ir Ir Ir Zr Ir Ir Ir Zr Ir Ir Ir Zr Ir Ir Ir Zr Ir Ir Ir Zr Ir Ir Ir Zr Ir Ir Ir Zr Ir Ir Ir Zr Ir Ir Ir Zr Ir Ir Ir Zr Ir Ir Ir Zr Ir Ir Ir Zr Ir Ir Ir", "substrate_atoms": 96, "positions_from_the_learned_potential_A": [[-8.87, 6.66, 7.42], [-2.3, 6.66, 8.62], [-0.0, 4.45, 8.58], [-2.13, 2.22, 8.62], [-0.0, 8.86, 8.58], [-2.22, 4.44, 10.2], [-6.65, 4.44, 10.2], [-4.44, 4.43, 11.76], [-2.21, 2.22, 11.76], [-0.0, 4.44, 11.76], [-2.23, 6.65, 11.76], [-0.0, 6.65, 13.34], [0.0, 2.22, 13.34], [-6.65, 2.22, 14.91], [-0.0, 4.44, 14.91], [-2.22, 2.22, 14.91], [-8.87, 0.0, 14.91], [-2.22, 4.44, 16.48], [-6.65, 4.44, 16.48], [-0.0, 0.0, 18.05], [-2.22, 2.22, 18.05], [0.0, 4.44, 18.05], [-6.65, 2.22, 18.05], [-0.0, 6.65, 19.62], [0.0, 2.22, 19.62], [-2.22, 6.65, 21.18], [-8.87, 4.44, 21.18], [-2.22, 2.22, 21.18], [-4.44, 4.44, 21.18], [-2.22, 4.44, 22.75], [-6.65, 4.44, 22.75], [-0.0, 0.0, 24.32], [-2.22, 2.22, 24.32], [0.0, 4.44, 24.32], [-6.65, 2.22, 24.32], [-8.87, 6.65, 25.89], [-8.87, 2.22, 25.89], [-6.66, 2.21, 27.44], [-0.0, 4.45, 27.51], [-6.66, 6.66, 27.44], [-0.0, 8.86, 27.51], [-2.2, 4.43, 29.07], [-6.66, 4.44, 29.0], [-0.11, 8.6, 30.86], [-2.05, 2.22, 30.51], [-8.77, 4.7, 30.84], [-2.36, 6.62, 30.52], [-8.87, 2.22, 31.93], [-4.43, 2.22, 7.42], [-6.74, 2.22, 8.62], [-4.44, 0.01, 8.58], [-6.57, 6.66, 8.62], [-4.44, 4.43, 8.58], [-6.65, 0.0, 10.2], [-2.22, 0.0, 10.2], [-0.0, 8.87, 11.76], [-6.65, 6.65, 11.76], [-4.44, 0.01, 11.76], [-6.66, 2.22, 11.76], [-4.44, 2.22, 13.34], [-4.44, 6.65, 13.34], [-2.22, 6.65, 14.91], [-4.44, 0.0, 14.91], [-6.65, 6.65, 14.91], [-4.44, 4.44, 14.91], [-6.65, 0.0, 16.48], [-2.22, 0.0, 16.48], [-4.44, 4.44, 18.05], [-6.65, 6.65, 18.05], [-4.44, 0.0, 18.05], [-2.22, 6.65, 18.05], [-4.44, 2.22, 19.62], [-4.44, 6.65, 19.62], [-6.65, 2.22, 21.18], [-4.44, 0.0, 21.18], [-6.65, 6.65, 21.18], [-8.87, 0.0, 21.18], [-6.65, 0.0, 22.75], [-2.22, 0.0, 22.75], [-4.44, 4.44, 24.32], [-6.65, 6.65, 24.32], [-4.44, 0.0, 24.32], [-2.22, 6.65, 24.32], [-4.44, 2.22, 25.89], [-4.44, 6.65, 25.89], [-2.22, 6.65, 27.44], [-4.44, 0.01, 27.51], [-2.22, 2.22, 27.44], [-4.44, 4.42, 27.51], [-6.68, 8.87, 29.07], [-2.21, 8.87, 29.0], [-4.5, 4.16, 30.79], [-6.52, 6.68, 30.52], [-4.37, 0.27, 30.78], [-6.82, 2.21, 30.51], [-4.44, 6.65, 31.82], [-2.66, 3.11, 42.98], [-8.86, 2.22, 42.93], [-0.88, 4.0, 41.05], [-1.77, 1.33, 41.06], [-2.66, 3.11, 39.04], [-8.87, 2.22, 39.09], [-0.88, 4.0, 37.1], [-1.75, 1.33, 37.11], [-2.68, 3.05, 35.19], [-8.87, 2.22, 35.04], [-1.03, 4.05, 33.28], [-1.92, 1.32, 33.12], [-7.98, 4.88, 42.98], [-5.32, 3.99, 42.93], [-6.2, 5.77, 41.05], [-7.09, 3.11, 41.06], [-7.98, 4.88, 39.04], [-5.32, 4.0, 39.09], [-6.21, 5.76, 37.12], [-7.11, 3.11, 37.11], [-8.01, 4.85, 35.13], [-5.33, 4.03, 35.14], [-6.26, 5.71, 33.17], [-6.95, 3.12, 33.13], [-0.88, 8.43, 42.98], [-7.09, 7.54, 42.93], [-7.98, 0.45, 41.05], [-8.86, 6.66, 41.06], [-0.89, 8.43, 39.04], [-7.09, 7.54, 39.09], [-7.98, 0.44, 37.1], [-8.87, 6.66, 37.11], [-0.85, 8.46, 35.13], [-7.11, 7.48, 35.14], [-7.83, 0.39, 33.28], [-8.86, 6.65, 33.19], [-6.21, 1.34, 42.98], [-3.54, 0.45, 42.93], [-4.43, 2.22, 41.05], [-5.32, 8.43, 41.06], [-6.21, 1.34, 39.04], [-3.54, 0.45, 39.09], [-4.43, 2.22, 37.12], [-5.33, 8.42, 37.11], [-6.19, 1.39, 35.2], [-3.53, 0.41, 35.14], [-4.43, 2.22, 33.21], [-5.32, 8.46, 33.33], [-4.43, 6.66, 42.98], [-1.77, 5.77, 42.93], [-2.66, 7.54, 41.05], [-3.54, 4.88, 41.06], [-4.43, 6.66, 39.04], [-1.77, 5.77, 39.09], [-2.65, 7.56, 37.12], [-3.54, 4.89, 37.11], [-4.43, 6.66, 35.16], [-1.75, 5.83, 35.14], [-2.61, 7.59, 33.18], [-3.54, 4.86, 33.33]], "relaxed_positions_A": [[-8.87, 6.66, 7.42], [-2.3, 6.66, 8.62], [-0.0, 4.45, 8.58], [-2.13, 2.22, 8.62], [-0.0, 8.86, 8.58], [-2.22, 4.44, 10.2], [-6.65, 4.44, 10.2], [-4.44, 4.43, 11.76], [-2.21, 2.22, 11.76], [-0.0, 4.44, 11.76], [-2.23, 6.65, 11.76], [0.0, 6.65, 13.34], [0.0, 2.22, 13.34], [-6.65, 2.22, 14.91], [0.0, 4.44, 14.91], [-2.22, 2.22, 14.91], [-8.87, 0.0, 14.91], [-2.22, 4.44, 16.48], [-6.65, 4.44, 16.48], [0.0, 0.0, 18.05], [-2.22, 2.22, 18.05], [0.0, 4.44, 18.05], [-6.65, 2.22, 18.05], [0.0, 6.65, 19.62], [0.0, 2.22, 19.62], [-2.22, 6.65, 21.18], [-8.87, 4.44, 21.18], [-2.22, 2.22, 21.18], [-4.44, 4.44, 21.18], [-2.22, 4.44, 22.75], [-6.65, 4.44, 22.75], [0.0, 0.0, 24.32], [-2.22, 2.22, 24.32], [0.0, 4.44, 24.32], [-6.65, 2.22, 24.32], [-8.87, 6.65, 25.89], [-8.87, 2.22, 25.89], [-6.65, 2.22, 27.43], [0.0, 4.44, 27.5], [-6.66, 6.66, 27.43], [-0.0, 8.87, 27.5], [-2.2, 4.43, 29.05], [-6.66, 4.44, 28.98], [-0.13, 8.63, 30.83], [-2.05, 2.24, 30.49], [-8.75, 4.67, 30.82], [-2.34, 6.62, 30.49], [-8.87, 2.22, 31.88], [-4.43, 2.22, 7.42], [-6.74, 2.22, 8.62], [-4.44, 0.01, 8.58], [-6.57, 6.66, 8.62], [-4.44, 4.43, 8.58], [-6.65, 0.0, 10.2], [-2.22, 0.0, 10.2], [-0.0, 8.87, 11.76], [-6.65, 6.65, 11.76], [-4.44, 0.01, 11.76], [-6.66, 2.22, 11.76], [-4.44, 2.22, 13.34], [-4.44, 6.65, 13.34], [-2.22, 6.65, 14.91], [-4.44, 0.0, 14.91], [-6.65, 6.65, 14.91], [-4.44, 4.44, 14.91], [-6.65, 0.0, 16.48], [-2.22, 0.0, 16.48], [-4.44, 4.44, 18.05], [-6.65, 6.65, 18.05], [-4.44, 0.0, 18.05], [-2.22, 6.65, 18.05], [-4.44, 2.22, 19.62], [-4.44, 6.65, 19.62], [-6.65, 2.22, 21.18], [-4.44, 0.0, 21.18], [-6.65, 6.65, 21.18], [-8.87, 0.0, 21.18], [-6.65, 0.0, 22.75], [-2.22, 0.0, 22.75], [-4.44, 4.44, 24.32], [-6.65, 6.65, 24.32], [-4.44, 0.0, 24.32], [-2.22, 6.65, 24.32], [-4.44, 2.22, 25.89], [-4.44, 6.65, 25.89], [-2.21, 6.65, 27.43], [-4.44, 0.0, 27.5], [-2.22, 2.22, 27.43], [-4.43, 4.43, 27.5], [-6.67, 8.87, 29.05], [-2.21, 8.87, 28.99], [-4.52, 4.18, 30.75], [-6.53, 6.69, 30.5], [-4.35, 0.26, 30.75], [-6.82, 2.19, 30.49], [-4.43, 6.65, 31.73], [-2.66, 3.11, 42.94], [-8.86, 2.22, 42.89], [-0.88, 3.99, 41.01], [-1.77, 1.33, 41.01], [-2.66, 3.11, 39.0], [-8.87, 2.22, 39.04], [-0.88, 3.99, 37.06], [-1.76, 1.33, 37.07], [-2.67, 3.07, 35.16], [-8.87, 2.22, 35.01], [-1.01, 4.07, 33.22], [-1.91, 1.31, 33.1], [-7.98, 4.88, 42.94], [-5.31, 3.99, 42.89], [-6.2, 5.77, 41.01], [-7.09, 3.1, 41.01], [-7.98, 4.88, 39.0], [-5.32, 3.99, 39.04], [-6.2, 5.76, 37.08], [-7.1, 3.11, 37.07], [-8.0, 4.85, 35.11], [-5.33, 4.01, 35.1], [-6.24, 5.7, 33.14], [-6.96, 3.12, 33.1], [-0.88, 8.43, 42.94], [-7.09, 7.54, 42.89], [-7.98, 0.44, 41.01], [-8.86, 6.65, 41.01], [-0.88, 8.43, 39.0], [-7.09, 7.54, 39.04], [-7.98, 0.45, 37.06], [-8.87, 6.65, 37.07], [-0.86, 8.46, 35.11], [-7.12, 7.48, 35.1], [-7.85, 0.37, 33.22], [-8.87, 6.65, 33.13], [-6.2, 1.33, 42.94], [-3.54, 0.44, 42.89], [-4.43, 2.22, 41.01], [-5.31, 8.43, 41.01], [-6.21, 1.33, 39.0], [-3.54, 0.44, 39.04], [-4.43, 2.22, 37.09], [-5.33, 8.42, 37.08], [-6.19, 1.37, 35.16], [-3.53, 0.43, 35.1], [-4.43, 2.22, 33.17], [-5.31, 8.44, 33.27], [-4.43, 6.65, 42.94], [-1.77, 5.77, 42.89], [-2.65, 7.54, 41.01], [-3.54, 4.88, 41.01], [-4.43, 6.66, 39.0], [-1.77, 5.77, 39.04], [-2.66, 7.55, 37.08], [-3.54, 4.89, 37.08], [-4.43, 6.65, 35.12], [-1.75, 5.83, 35.1], [-2.63, 7.6, 33.14], [-3.55, 4.87, 33.27]], "largest_force_eV_per_A": 0.023}, "notes_on_the_results": {"warnings": ["The slab of HoNiSb carries a field, by which its levels are put 0.14 eV higher at the interface than in its middle. The values are less sure for that.", "HoNiSb's bare levels, and so the dipole, are those of its partly filled plane, and may be far from a real surface's. So may the line-up, where the crystals hardly bond."]}, "run_times": ["structure search with the learned potential PET-MAD and D3 (156 atoms): 209 s on 16 vCPUs (AMD EPYC).", "r²SCAN+rVV10 potentials and edges of a bulk crystal in our DFT code (3 atoms): 6 s on 16 vCPUs (AMD EPYC).", "HSE06 band edges of a bulk crystal in our DFT code (3 atoms): 23 s on 16 vCPUs (AMD EPYC).", "r²SCAN+rVV10 relaxation of a slab in our DFT code, 5 runs (60 to 156 atoms): 16 to 1,810 s each on 16 vCPUs (AMD EPYC, Intel Xeon).", "r²SCAN+rVV10 single point of a slab in our DFT code, 2 runs (156 atoms): 417 to 677 s each on 60 vCPUs (Intel Xeon).", "r²SCAN+rVV10 single point of a slab in our DFT code, 3 runs (60 to 96 atoms): 49 to 360 s each on 16 vCPUs (Intel Xeon)."]}